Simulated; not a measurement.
{"formula": "Ti2Ru5B4", "space_group": "Pbam", "property": "plasma frequency and Fermi velocity", "method": {"name": "r²SCAN", "program": "The DFT code and BoltzTraP2 26.3.1", "known_error": "In our tests on 28 metals, its plasma frequencies missed the measured ones by 13% in the median and were mostly too high, most of all in the magnets Fe and FeSn, at 1.7 and 2.6 times the measured."}, "notes": ["BoltzTraP2 interpolated the bands from 384 irreducible k-points. The sums over the Fermi surface are at 300 K, without spin–orbit coupling. The plasma frequency is Drude's, unscreened. All electrons are taken to have one mean free path λ, which isn't calculated. Correlations that make electrons heavier are left out."], "structure": {"cell": {"a": 8.587, "b": 9.752, "c": 2.918}, "sites": [["Ti", "4g", 0.16, 0.1826, 0], ["Ru", "2b", 0, 0, 0.5], ["Ru", "4h", 0.0932, 0.7336, 0.5], ["Ru", "4h", 0.174, 0.4435, 0.5], ["B", "4g", 0.0352, 0.5843, 0], ["B", "4g", 0.145, 0.8971, 0]], "relaxed_in": "r²SCAN", "starting_structure": "a guess, made by putting other elements into another crystal's structure, and relaxing or resizing it with learned potentials"}, "values": {"plasma_frequency_eV": 2.47, "rms_fermi_velocity_1e5_m_per_s": 2.93, "resistivity_times_mean_free_path_1e-16_ohm_m2": 25.0, "lowest_plasma_frequency_eV": 1.75, "highest_plasma_frequency_eV": 3.43, "resistivity_times_mean_free_path_along_best_axis_1e-16_ohm_m2": 14.0, "resistivity_times_mean_free_path_along_worst_axis_1e-16_ohm_m2": 41.7}, "ground_state": {"method": "r²SCAN", "program": "dft", "energy_above_hull_meV_per_atom": 3, "magnetic_order": "none"}, "notes_on_the_results": {"notes": ["The plasma frequency is 3.43 eV along c, 1.85 along a and 1.75 along b, with a root mean square of 2.47. On their own k-mesh, these sums have 0.30 states per eV and atom at the Fermi level.", "The resistivity times λ is 14.0 × 10⁻¹⁶ Ω m² along c, 41.2 along a and 41.7 along b, with a harmonic mean of 25.0."]}, "run_times": {"this_property": ["r²SCAN single point with band energies, 5 runs (22 atoms, 180 k-points): from 16 s (bands at 162 k-points) to 34 s (bands at 320 k-points) on 16 vCPUs (AMD EPYC), summing to 2.0 min.", "BoltzTraP2, band interpolation and Boltzmann transport, 3 runs (22 atoms, 12 bands): from 3 s (66 irreducible k-points) to 5 s (384 irreducible k-points) on 4 vCPUs (AMD EPYC), summing to 12 s.", "Together these used 33 vCPU-minutes."]}}